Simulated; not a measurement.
{"series": "Reactions of MoCp2Cl2 in the gas: abstraction at Mo–Cl", "what_changes": "the other molecule", "about": "These values are gathered from the members' own records, and the series may have further members that aren't given here. A pair of members is compared in the methods that have both. The methods disagree on it if two put it in opposite orders, each by more than any stated margin, and it's otherwise too close to tell if one is within that margin. Signs are counted likewise. A percentage is null where the mean size is within the margin. Agreement between methods doesn't show that they're right.", "quantities": [{"quantity": "the reaction's enthalpy at 298 K, in kJ/mol", "methods_and_checks": ["Single points in def2-TZVPD in PySCF, on ωB97X-D3(BJ) structures (or in a few cases ωB97X-V's) that the learned potential OrbMol-v2 proposed, with harmonic thermal terms. Each is one reaction of free molecules in the gas, which was listed by rule, and the pair may react faster in another way. Against measurements on small molecules, ωB97M-V missed three of our five marks. Its reaction enthalpies are off by 7 kJ/mol on average (8%) in 27 cases with no transition metal, which passed, and by 20 (24%) in 14 with one, which missed. Its 16 rates of abstraction are off threefold on average, which passed. Its 12 other rates are off twentyfold, and their changes between like cases by 106%, which missed. The worst are its only two of transition metals: Ti(NMe2)4 with NH3 is ten million times too slow, for no known reason, and Fe(CO)4 with H2, which changes spin, 20,000 times too fast. Its 20 activation energies are off by 7 kJ/mol (42%), which missed. In that order CCSD(T), which lacks that Ti case, is off by 6%, 16%, elevenfold, eightfold and 21%. Four more cases have no calculated rate. Nearly all the rates are of silanes and germanes, and none is of Mo, W, Ru, Rh or Ir, nor of an exchange between centres, a silylation, an addition to an oxo or a transfer of O."], "members": [{"member": "MoCp2Cl2 + CH3 → MoCp2Cl + CH3Cl (Cp is cyclopentadienyl, C5H5)", "ωB97M-V": -74.0, "PW6B95-D3(BJ)": -66.6, "PBE0-D3(BJ)": -67.6, "r²SCAN-D4": -44.5}, {"member": "MoCp2Cl2 + H → MoCp2Cl + HCl (Cp is cyclopentadienyl, C5H5)", "ωB97M-V": -150.3, "PW6B95-D3(BJ)": -140.6, "PBE0-D3(BJ)": -139.7, "r²SCAN-D4": -135.6}, {"member": "MoCp2Cl2 + SiCl3 → MoCp2Cl + SiCl4 (Cp is cyclopentadienyl, C5H5)", "ωB97M-V": -183.3, "PW6B95-D3(BJ)": -162.0, "PBE0-D3(BJ)": -163.2, "r²SCAN-D4": -152.7}, {"member": "MoCp2Cl2 + SiH3 → MoCp2Cl + SiH3Cl (Cp is cyclopentadienyl, C5H5)", "ωB97M-V": -180.7, "PW6B95-D3(BJ)": -166.5, "PBE0-D3(BJ)": -163.8, "r²SCAN-D4": -152.9}], "agreement": {"margin": 4.0, "all methods": {"on_each_member's_sign": {"agree": 4, "disagree": 0}, "on_each_pair's_order": {"agree": 5, "disagree": 0, "too_close_to_tell": 1}}, "PW6B95-D3(BJ) against ωB97M-V": {"on_each_member's_sign": {"agree": 4, "disagree": 0}, "on_each_pair's_order": {"agree": 5, "disagree": 0, "too_close_to_tell": 1}, "mean_difference": 13.2, "mean_absolute_difference_as_percent_of_the_mean_size": 8.9, "mean_absolute_difference_in_changes_between_members_as_percent_of_their_mean_size": 12.9}, "PBE0-D3(BJ) against ωB97M-V": {"on_each_member's_sign": {"agree": 4, "disagree": 0}, "on_each_pair's_order": {"agree": 5, "disagree": 0, "too_close_to_tell": 1}, "mean_difference": 13.5, "mean_absolute_difference_as_percent_of_the_mean_size": 9.2, "mean_absolute_difference_in_changes_between_members_as_percent_of_their_mean_size": 13.2}, "r²SCAN-D4 against ωB97M-V": {"on_each_member's_sign": {"agree": 4, "disagree": 0}, "on_each_pair's_order": {"agree": 5, "disagree": 0, "too_close_to_tell": 1}, "mean_difference": 25.7, "mean_absolute_difference_as_percent_of_the_mean_size": 17.4, "mean_absolute_difference_in_changes_between_members_as_percent_of_their_mean_size": 13.8}}}]}